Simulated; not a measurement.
{"material": "6H SiC(0001)B on R3m MoS₂(0001)", "family": "junctions of semiconductors and insulators", "design": {"substrate": "MoS2 R3m", "film": "SiC 6H", "fit": 1}, "method": "One abrupt interface between two stoichiometric slabs in vacuum, at 0 K, with the film strained to the substrate. Indices are on the axes of each space group's standard setting. Each crystal was relaxed beforehand in r²SCAN+rVV10 in VASP. The learned potential PET-MAD ranked its faces and endings, and with D3 chose the arrangement, and but for magnetic metals and some other magnets set the film's thinning and inner displacements and each slab's far face, which DFT holds as they are. r²SCAN+rVV10 in our DFT code (PAW, 480 eV, dipole correction) relaxed up to 6 Å on each side of the interface, and the same atoms of each slab alone, for up to three pairs of endings. The values are those of the pair with the highest work of separation less the cost of its two cuts, which is the potential's less what the bare slabs gain in DFT. Band edges are those of the unstrained bulk crystals in HSE06, plus any spin–orbit shift from r²SCAN in VASP, lined up by the atoms' potentials in each slab's middle, and followed to the interface along any field there.", "check_against_measurements": {"summary": "The valence offsets were compared with published measurements on 103 pairs, whatever face was measured, and the conduction offsets on 40, many of them derived from measured gaps. They were 0.91 and 0.93 eV off (root mean square). Half of the valence offsets were within 0.38 eV, but 19 missed by over 1 eV, and the worst by 3.9 eV. Sorted afterwards, those with a face that is said to be made neutral by a partly filled plane, or with a warning of a field, did no better than predicting no change, and those with a gap of over 6 eV were about 1.2 eV off. The work and the dipole are unchecked. About a fifth of the library was added after this comparison: most of its magnets, ordered alloys and semimetals, every crystal of over 24 atoms, and those with Pr, Nd or a noble gas.", "properties": {"valence offset": {"bar": "missed, with a mean error in a change of 0.92 eV, against a bar of 0.35 and 1.76 for predicting no change", "least_change_taken_as_resolved": "0.95 eV"}, "conduction offset": {"bar": "missed, with a mean error in a change of 0.70 eV, against a bar of 0.35 and 1.42 for predicting no change", "least_change_taken_as_resolved": "0.95 eV"}}}, "known_limit": "Our DFT code often warns that a k-mesh, which is shifted off Γ, lacks the crystal's symmetry. For 107 bulk crystals with that warning, the HSE06 gaps were within 0.1 eV of VASP's. Its effect on the slabs is untested.", "warnings": ["Nothing tests how far the two crystals would react in time, or whether this interface could be grown. Other faces, endings or oxygen contents can give very different values."], "caution": "Some of these results are doubtful; see the notes after them.", "substrate": {"formula": "MoS2", "space_group": "R3m", "lattice_lengths_A": [3.178, 3.178, 18.608], "face": "(0001)", "cells_in_the_ending": 1, "outer_planes_before_relaxing": "S, Mo at 1.6 Å", "on_the_relaxed_bare_face": "each element's outermost atom lies at a depth of 0.0 Å for S and 1.6 Å for Mo", "hse06_gap_eV": 1.41, "r2scan_rvv10_gap_without_spin_orbit_coupling_eV": 1.02, "spin_orbit_coupling_included": true, "bare_ionisation_energy_eV": 5.74, "bare_electron_affinity_eV": 4.32}, "film": {"formula": "SiC", "space_group": "P6_3mc (6H)", "lattice_lengths_A": [3.074, 3.074, 15.086], "face": "(0001)B", "cells_in_the_ending": 4, "outer_planes_before_relaxing": "Si, C₄ at 1.9 Å, Si₄ at 2.5 Å", "on_the_relaxed_bare_face": "each element's outermost atom lies at a depth of 0.0 Å for Si and 0.9 Å for C", "note": "The lattice lengths are the unstrained crystal's, and the bare levels the strained film's.", "hse06_gap_eV": 2.91, "r2scan_rvv10_gap_without_spin_orbit_coupling_eV": 2.36, "spin_orbit_coupling_included": false, "bare_ionisation_energy_eV": 6.24, "bare_electron_affinity_eV": 3.33}, "fit": "4 cells of SiC(0001)B on 4 of MoS₂(0001), with [1-210] along [1-210], in 35.0 Å² and 120 atoms; the film is strained by +3.4% and +3.4% in the plane and −0.7% along its normal", "values": {"valence_offset_eV": -0.25, "conduction_offset_eV": 1.26, "work_of_separation_J_per_m2": 0.67, "shortest_distance_across_A": 2.28, "interface_dipole_eV": 0.26, "alignment": "straddling (type I), with the lower conduction edge in MoS₂ and the higher valence edge in MoS₂"}, "standard_errors": {"valence_offset_eV": 0.1, "conduction_offset_eV": 0.1, "interface_dipole_eV": 0.1}, "definitions": {"valence_offset_eV": "The film's valence edge less the substrate's.", "conduction_offset_eV": "The film's conduction edge less the substrate's.", "work_of_separation_J_per_m2": "The energy to part the interface into two relaxed slabs, with the film still strained.", "shortest_distance_across_A": "The shortest distance between an atom of the substrate and one of the film.", "interface_dipole_eV": "How far joining raises the film's levels against the substrate's, from where a common vacuum level puts them.", "standard_errors": "Rough allowances for tied endings, a field in a slab, charge in r²SCAN's bands or a semimetal's gap on the k-mesh. They aren't statistical, and leave out the method's own error."}, "search": ["the learned potential PET-MAD, with D3's dispersion, relaxed 48 placings of 3 pairs of endings, and has a work of separation of 0.80 J/m² for this one", "MoS₂ ends, before relaxing and in one cell of its face, in S, Mo at 1.6 Å", "SiC(0001)B is made neutral by a partly filled outer plane, and ends, before relaxing and in 4 cells of its face, in Si, C₄ at 1.9 Å, Si₄ at 2.5 Å"], "other_endings": ["in the same DFT with SiC ending in another arrangement of the same planes, which ranks 0.33 J/m² behind: valence offset −0.16 eV, conduction offset +1.34 eV, dipole +0.22 eV and work of separation 0.64 J/m², with a bare ionisation energy of 6.12 eV for SiC and Si–S nearest across (its joined cell's furthest atom, of Si, moved 2.09 Å; less sure, for a field in a slab, next to no gap in the joined cell, states deep in a bare slab's gap, a rearranged joined cell and a rearranged bare slab)", "in the same DFT with SiC ending in C₃, Si₄ at 0.6 Å, C₄ at 2.5 Å, which ranks 0.39 J/m² behind: valence offset −1.44 eV, conduction offset +0.06 eV, dipole +0.34 eV and work of separation 0.45 J/m², with a bare ionisation energy of 7.52 eV for SiC and C–S nearest across (its joined cell's furthest atom, of Si, moved 0.29 Å; less sure, for a field in a slab, next to no gap in the joined cell and states deep in a bare slab's gap)"], "bonding": "shortest distance across 2.28 Å (Si–S, the film's atom first); contacts within 1.17 times their covalent radii and 0.7 Å of both atoms' shortest: Si–S 2.9 per nm² at 2.28 Å", "structure": {"cell_A": [[6.355, 0.0, 0.0], [-3.178, 5.504, 0.0], [0.0, 0.0, 60.48]], "symbols": "S Mo S S Mo S S Mo S S Mo S S Mo S S Mo S S Mo S S Mo S S Mo S S Mo S S Mo S S Mo S S Mo S S Mo S S Mo S S Mo S Si Si Si C C C C Si Si Si Si C C C C Si Si Si Si C C C C Si Si Si Si C C C C Si Si Si Si C C C C Si Si Si Si C C C C Si Si Si Si C C C C Si Si Si Si C C C C Si Si Si Si C C C C Si", "substrate_atoms": 48, "positions_from_the_learned_potential_A": [[1.59, 0.93, 7.79], [1.59, 2.76, 9.35], [1.59, 0.93, 10.9], [-0.0, 0.0, 13.94], [-0.0, 1.83, 15.49], [0.0, 0.0, 17.05], [-0.0, 1.83, 20.14], [1.59, 0.92, 21.69], [0.0, 1.83, 23.25], [3.17, 0.02, 26.23], [3.16, 1.86, 27.8], [3.17, 0.04, 29.36], [-0.0, 3.68, 7.79], [3.18, 0.01, 9.35], [-0.0, 3.68, 10.9], [4.77, 2.75, 13.94], [-1.59, 4.59, 15.49], [-1.59, 2.75, 17.05], [-1.59, 4.59, 20.14], [-0.0, 3.67, 21.69], [-1.59, 4.59, 23.25], [1.57, 2.78, 26.23], [1.55, 4.6, 27.8], [1.58, 2.78, 29.36], [4.76, 0.93, 7.79], [-1.59, 2.76, 9.35], [4.76, 0.93, 10.9], [3.18, 0.0, 13.94], [3.18, 1.83, 15.49], [3.18, 0.0, 17.05], [3.18, 1.83, 20.14], [4.77, 0.92, 21.69], [3.18, 1.83, 23.25], [-0.01, 0.03, 26.26], [-0.01, 1.9, 27.8], [-0.01, 0.03, 29.29], [3.18, 3.68, 7.79], [-0.0, 0.01, 9.35], [3.18, 3.68, 10.9], [1.59, 2.75, 13.94], [1.59, 4.59, 15.49], [1.59, 2.75, 17.05], [1.59, 4.59, 20.14], [3.18, 3.67, 21.69], [1.59, 4.59, 23.25], [-1.6, 2.78, 26.23], [-1.57, 4.6, 27.8], [4.75, 2.78, 29.36], [3.11, 3.75, 52.69], [4.75, 0.9, 52.68], [0.05, 3.75, 52.68], [-1.6, 2.8, 52.51], [3.23, 0.01, 52.49], [6.28, 0.01, 52.49], [1.58, 2.87, 52.48], [-1.6, 2.8, 50.52], [3.13, 0.07, 50.64], [0.02, 0.07, 50.64], [1.58, 2.76, 50.64], [3.17, 3.71, 50.01], [1.58, 0.96, 49.99], [4.75, 0.97, 50.01], [-0.01, 3.72, 50.01], [3.17, 3.72, 48.11], [1.58, 0.96, 48.11], [4.76, 0.96, 48.11], [-0.01, 3.72, 48.11], [-1.6, 4.63, 47.5], [3.17, 1.88, 47.5], [-0.01, 1.88, 47.5], [1.58, 4.63, 47.5], [-1.6, 4.63, 45.61], [3.17, 1.88, 45.61], [-0.01, 1.88, 45.61], [1.58, 4.63, 45.61], [-1.6, 2.8, 45.01], [3.17, 0.05, 45.01], [-0.01, 0.05, 45.01], [1.58, 2.8, 45.01], [-1.6, 2.8, 43.11], [3.17, 0.05, 43.11], [-0.01, 0.05, 43.11], [1.58, 2.8, 43.11], [-1.6, 4.63, 42.5], [3.17, 1.88, 42.5], [-0.01, 1.88, 42.5], [1.58, 4.63, 42.5], [-1.6, 4.63, 40.61], [3.17, 1.88, 40.61], [-0.01, 1.88, 40.61], [1.58, 4.63, 40.61], [3.17, 3.72, 40.01], [1.58, 0.96, 40.01], [4.76, 0.96, 40.01], [-0.01, 3.72, 40.01], [3.17, 3.72, 38.12], [1.58, 0.96, 38.12], [4.75, 0.96, 38.12], [-0.01, 3.72, 38.12], [-1.6, 2.8, 37.51], [3.17, 0.05, 37.51], [-0.01, 0.05, 37.51], [1.58, 2.8, 37.51], [-1.59, 2.8, 35.61], [3.17, 0.04, 35.61], [-0.01, 0.04, 35.63], [1.57, 2.8, 35.61], [3.17, 3.72, 35.06], [1.57, 0.96, 35.06], [4.76, 0.96, 35.06], [-0.01, 3.71, 34.88], [3.16, 3.62, 33.18], [1.65, 1.0, 33.18], [4.68, 1.01, 33.18], [-0.01, 3.71, 32.83], [-1.73, 4.7, 32.49], [3.16, 1.88, 32.69], [-0.01, 1.74, 32.49], [1.7, 4.7, 32.5], [-0.02, 0.04, 31.57]], "relaxed_positions_A": [[1.59, 0.93, 7.79], [1.59, 2.76, 9.35], [1.59, 0.93, 10.9], [0.0, 0.0, 13.94], [0.0, 1.83, 15.49], [0.0, 0.0, 17.05], [0.0, 1.83, 20.14], [1.59, 0.92, 21.69], [0.0, 1.83, 23.25], [3.17, 0.03, 26.28], [3.17, 1.86, 27.84], [3.17, 0.03, 29.41], [-0.0, 3.68, 7.79], [3.18, 0.01, 9.35], [-0.0, 3.68, 10.9], [4.77, 2.75, 13.94], [-1.59, 4.59, 15.49], [-1.59, 2.75, 17.05], [-1.59, 4.59, 20.14], [0.0, 3.67, 21.69], [-1.59, 4.59, 23.25], [1.58, 2.78, 26.28], [1.55, 4.6, 27.84], [1.58, 2.77, 29.41], [4.76, 0.93, 7.79], [-1.59, 2.76, 9.35], [4.76, 0.93, 10.9], [3.18, 0.0, 13.94], [3.18, 1.83, 15.49], [3.18, 0.0, 17.05], [3.18, 1.83, 20.14], [4.77, 0.92, 21.69], [3.18, 1.83, 23.25], [-0.01, 0.03, 26.31], [-0.01, 1.89, 27.84], [-0.01, 0.03, 29.34], [3.18, 3.68, 7.79], [-0.0, 0.01, 9.35], [3.18, 3.68, 10.9], [1.59, 2.75, 13.94], [1.59, 4.59, 15.49], [1.59, 2.75, 17.05], [1.59, 4.59, 20.14], [3.18, 3.67, 21.69], [1.59, 4.59, 23.25], [-1.6, 2.78, 26.28], [-1.57, 4.6, 27.84], [4.75, 2.77, 29.41], [3.1, 3.75, 52.7], [4.75, 0.89, 52.7], [0.04, 3.74, 52.7], [-1.6, 2.79, 52.52], [3.23, 0.0, 52.5], [6.28, 0.01, 52.5], [1.58, 2.87, 52.5], [-1.6, 2.79, 50.53], [3.13, 0.06, 50.65], [0.02, 0.06, 50.65], [1.58, 2.76, 50.65], [3.17, 3.71, 50.02], [1.57, 0.96, 50.0], [4.75, 0.96, 50.02], [-0.02, 3.71, 50.02], [3.17, 3.71, 48.12], [1.58, 0.96, 48.12], [4.75, 0.96, 48.12], [-0.01, 3.71, 48.12], [-1.6, 4.63, 47.51], [3.17, 1.88, 47.51], [-0.01, 1.88, 47.51], [1.58, 4.63, 47.51], [-1.6, 4.63, 45.62], [3.17, 1.88, 45.62], [-0.01, 1.88, 45.62], [1.58, 4.63, 45.62], [-1.6, 2.79, 45.02], [3.17, 0.04, 45.02], [-0.01, 0.04, 45.02], [1.58, 2.79, 45.02], [-1.6, 2.79, 43.12], [3.17, 0.04, 43.12], [-0.01, 0.04, 43.12], [1.58, 2.79, 43.12], [-1.6, 4.63, 42.51], [3.17, 1.88, 42.51], [-0.01, 1.88, 42.51], [1.58, 4.63, 42.51], [-1.6, 4.63, 40.62], [3.17, 1.87, 40.62], [-0.01, 1.87, 40.62], [1.58, 4.63, 40.62], [3.17, 3.71, 40.02], [1.58, 0.96, 40.02], [4.75, 0.96, 40.02], [-0.01, 3.71, 40.02], [3.17, 3.71, 38.13], [1.58, 0.96, 38.13], [4.75, 0.96, 38.13], [-0.01, 3.71, 38.13], [-1.6, 2.79, 37.53], [3.17, 0.04, 37.53], [-0.01, 0.04, 37.53], [1.58, 2.79, 37.53], [-1.59, 2.8, 35.62], [3.17, 0.03, 35.62], [-0.01, 0.04, 35.64], [1.57, 2.8, 35.62], [3.17, 3.71, 35.06], [1.57, 0.96, 35.06], [4.76, 0.96, 35.06], [-0.01, 3.71, 34.88], [3.17, 3.61, 33.19], [1.66, 1.01, 33.19], [4.67, 1.01, 33.19], [-0.01, 3.71, 32.86], [-1.72, 4.69, 32.49], [3.17, 1.88, 32.63], [-0.01, 1.74, 32.49], [1.69, 4.69, 32.49], [-0.01, 0.04, 31.63]], "largest_force_eV_per_A": 0.028}, "notes_on_the_results": {"warnings": ["The slab of SiC carries a field, by which its levels are put 0.67 eV higher at the interface than in its middle. The values are less sure for that.", "Alone, the slab of SiC has states deep in its gap, as a face that isn't fully reconstructed does. Its bare levels, the dipole and the work may therefore be far from a real surface's, and so may the line-up where the crystals hardly bond.", "The joined cell has next to no gap in r²SCAN, so the offsets depend on how the states there are filled.", "The joined cell has rearranged, moving an atom of Mo in MoS₂ by 1.8 Å and an atom of Si in SiC by 2.1 Å, and another search could end elsewhere.", "Alone, the slab of SiC has rearranged, moving an atom of Si by 2.1 Å, much as in the joined cell. Its bare levels are that slab's, and the work is measured against it."]}, "run_times": ["structure search with the learned potential PET-MAD and D3 (120 atoms): 373 s on 16 vCPUs (AMD EPYC).", "r²SCAN+rVV10 potentials and edges of a bulk crystal in our DFT code, 2 runs (3 to 12 atoms): 9 to 10 s each on 16 vCPUs (AMD EPYC).", "HSE06 band edges of a bulk crystal in our DFT code, 2 runs (3 to 12 atoms): 13 to 17 s each on 16 vCPUs (AMD EPYC, Intel Xeon).", "r²SCAN+rVV10 relaxation of a slab in our DFT code, 7 runs (48 to 120 atoms): 40 to 746 s each on 16 vCPUs (AMD EPYC, Intel Xeon).", "r²SCAN+rVV10 single point of a slab in our DFT code, 7 runs (48 to 120 atoms): 17 to 212 s each on 16 vCPUs (AMD EPYC, Intel Xeon)."]}